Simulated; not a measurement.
{"formula": "Sr5SbP2", "space_group": "I4/mcm", "property": "Bader charges", "method": {"name": "r²SCAN+rVV10, with Bader's analysis of the density", "program": "our DFT code", "known_error": "In our tests on over 100 crystals, our DFT code's and VASP's mean charges of an element differed by 0.01 e in the median, and by about 0.3 e at most, in perchlorates, where our DFT code's match a calculation with all the electrons."}, "notes": ["Sites are numbered by element in the order of the structure's list, and are given only where an element's atoms differ by 0.05 e or more.", "A Bader charge is not an oxidation state: in a salt it's usually smaller, and in an alloy it also counts how the atoms share the space.", "Our own script averages the atoms' charges, and gives any maximum of the density on a bond between two like atoms of a non-metal or metalloid to those atoms.", "The values leave out spin–orbit coupling.", "The remaining notes are on the crystal's structure and ground state.", "r²SCAN+rVV10 can choose the wrong magnetic order, or give one to a crystal that really has none."], "caution": "The crystal's structure or ground state is in some doubt; see the notes after the results.", "structure": {"cell": {"a": 8.409, "c": 14.448}, "sites": [["Sr", "4c", 0, 0, 0], ["Sr", "16l", 0.1516, 0.6516, 0.1326], ["Sb", "4a", 0, 0, 0.25], ["P", "8h", 0.3428, 0.8428, 0]], "relaxed_in": "r²SCAN+rVV10", "starting_structure": "a guess, made by putting other elements into another crystal's structure, and relaxing or resizing it with learned potentials"}, "values": {"mean_charges_e": {"Sr": 1.31, "Sb": -2.12, "P": -2.04}, "charges_of_unlike_sites_e": {"Sr1": 1.36, "Sr2": 1.3}, "mean_basin_volumes_Å3": {"Sr": 22.1, "Sb": 60.2, "P": 38.6}, "electrons_outside_the_atoms_per_formula_unit": 0.36}, "ground_state": {"method": "r²SCAN+rVV10", "program": "our DFT code", "energy_above_hull_meV_per_atom": 0, "magnetic_order": "ferromagnetic", "kind_of_order_is_decided_in_this_method": false}, "notes_on_the_results": {"notes": ["The density has maxima away from the nuclei, whose 0.36 electrons per formula unit belong to no atom.", "The basins leave out 3% of the cell, where the density is under 0.001 electrons per bohr³ or belongs to no atom.", "The remaining notes are on the crystal's structure and ground state.", "The magnetic order is undecided, since a rougher run with opposed spins, which are slight within the atomic spheres, ended near or below parallel spins and wasn't followed up.", "In r²SCAN+rVV10, a gap as narrow as this crystal's is often half the real one, or less."]}, "run_times": {"this_property": ["Our DFT code, r²SCAN+rVV10 single point with Bader charges (16 atoms, 75 k-points, spin-polarised): 28 s on 16 vCPUs (AMD EPYC)."]}}